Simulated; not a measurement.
{"title": "Pd dissolved in NbB₂", "series": ["Guests in NbB₂, between the sites", "Guests in NbB₂, on the B site", "Guests in NbB₂, on the Nb site", "Pd in conducting borides, oxides and phosphides, between the sites", "Pd in conducting borides, oxides and phosphides, on a metal's site", "Pd in conducting borides, oxides and phosphides, on a non-metal's site"], "method": "Plane-wave PAW DFT in our DFT code, in a neutral periodic cell of the ideal crystal, of fixed size, at 0 K, with no zero-point energy or spin–orbit coupling. The learned potential PET-OMat-S 1.0 proposed starting structures, and gives none of the values. r²SCAN relaxed them with quicker settings: a 2×2×2 k-mesh, a smearing of 0.2 eV, coarser grids, larger cores for a host's late metals, and plane waves that fade out around 390 eV. r²SCAN's energies are single points at those structures, on a 6×6×5 mesh (interpolated from a coarser one) with that cutoff at 390 eV and a search for lower electronic and magnetic states, and are extrapolated from a smearing of 0.1 eV to none. PBEsol, RPBE and optB86b-vdW gave single points on the coarse mesh, with spin only where r²SCAN has moments and with those structures stretched to each one's own lattice, and take r²SCAN's correction for the mesh.", "definitions": "A solution energy is that of putting one guest atom in the crystal, and is positive where that costs energy. The guest comes from face-centred cubic Pd. A removed host atom joins its own pure element (body-centred cubic Nb; α-rhombohedral B), so energies for different sites aren't for one equilibrium. A relaxation volume is by how much the defect would swell the crystal at a fixed shape (which the bulk modulus also assumes), from the cell's pressure. The strain energy is roughly what that swelling would take off the solution energy, and hasn't been taken off.", "known_errors": "These solution energies haven't been checked against measurements. In tests, a final mesh 1.6 times as dense moved 9 solution energies by 0.03 eV on average (0.9% of their size, and 0.06 eV at most). Cells of twice the size moved 15 solution energies by 0.05 eV on average (1.4% of their size, and 0.19 eV at most). VASP in our DFT code's place moved 9 solution energies by 0.01 eV on average (0.3% of their size, and 0.03 eV at most).", "host": {"name": "NbB₂", "structure": "AlB₂ type", "space_group": "P6/mmm (191)", "r²SCAN lattice constants, Å": [3.102, 3.102, 3.324], "r²SCAN bulk modulus, GPa": 297, "supercell": "192 sites, at least 12.41 Å from their images", "formation energy, eV per atom": {"r²SCAN": -0.75, "PBEsol": -0.79, "RPBE": -0.71, "optB86b-vdW": -0.74}, "r²SCAN mean Bader charges, e": {"Nb": 1.42, "B": -0.71}}, "sites": {"on the Nb site": {"solution energy, eV": {"against pure Nb": {"r²SCAN": 2.95, "PBEsol": 3.04, "RPBE": 2.86, "optB86b-vdW": 2.92}}, "agreement": "r²SCAN, PBEsol, RPBE and optB86b-vdW put it from 2.86 to 3.04 eV, a spread of 6% of r²SCAN's value.", "in r²SCAN": {"guest's nearest atoms' distances, Å": {"B": [2.22, 2.22, 2.22, 2.22, 2.5, 2.5, 2.5, 2.5, 2.78, 2.78, 2.78, 2.78], "Nb": [2.7]}, "guest's Bader charge, e": -0.04, "guest's Bader volume, Å³": 13.3, "guest's moment, μB": 0.0, "relaxation volume, Å³": 2.2, "those distances in the perfect crystal, Å": {"B": [2.44, 2.44, 2.44, 2.44, 2.44, 2.44, 2.44, 2.44, 2.44, 2.44, 2.44, 2.44], "Nb": [3.1, 3.1, 3.1, 3.1, 3.1, 3.1]}, "guest's distance from the site, Å": 0.5, "largest move of a host atom, Å": 0.1, "strain energy of the fixed cell, eV": 0.0, "atoms around the guest (x y z from it, Å)": "B -1.06 -0.91 1.72; B -1.06 0.91 1.72; B -1.06 -0.91 -1.72; B -1.06 0.91 -1.72; B 0.51 -1.78 1.67; B 0.51 1.78 1.67; B 0.51 -1.78 -1.68; B 0.51 1.78 -1.68; Nb -2.70 0.00 0.00; B 2.04 -0.88 1.66; B 2.04 0.89 1.66; B 2.04 -0.88 -1.66; B 2.04 0.89 -1.66; Nb -1.07 -2.71 0.00; Nb -1.07 2.71 0.00; Nb 2.05 -2.67 0.00; Nb 2.05 2.67 0.00; Nb 0.51 0.00 3.37; Nb 0.51 0.00 -3.37"}}, "on the B site": {"solution energy, eV": {"against pure B": {"r²SCAN": 2.24, "PBEsol": 2.35, "RPBE": 2.32, "optB86b-vdW": 2.32}}, "agreement": "r²SCAN, PBEsol, RPBE and optB86b-vdW put it from 2.24 to 2.35 eV, a spread of 5% of r²SCAN's value.", "in r²SCAN": {"guest's nearest atoms' distances, Å": {"B": [2.01, 2.01, 2.01], "Nb": [2.61, 2.61, 2.61, 2.61, 2.61, 2.61]}, "guest's Bader charge, e": -1.2, "guest's Bader volume, Å³": 14.9, "guest's moment, μB": 0.0, "relaxation volume, Å³": 14.0, "those distances in the perfect crystal, Å": {"B": [1.79, 1.79, 1.79]}, "guest's distance from the site, Å": 0.0, "largest move of a host atom, Å": 0.22, "strain energy of the fixed cell, eV": 0.1, "atoms around the guest (x y z from it, Å)": "B -1.74 1.00 0.00; B 1.74 1.00 0.00; B 0.00 -2.01 0.00; Nb 0.00 1.89 -1.79; Nb 0.00 1.89 1.79; Nb -1.64 -0.95 1.79; Nb -1.64 -0.95 -1.79; Nb 1.64 -0.95 -1.79; Nb 1.64 -0.95 1.79; B -1.57 2.71 0.00; B 1.57 2.71 0.00; B -3.13 0.00 0.00; B 3.13 0.00 0.00; B -1.56 -2.72 0.00; B 1.56 -2.72 0.00; B 0.00 0.00 3.31; B 0.00 0.00 -3.31"}}, "added, as an interstitial": {"solution energy, eV": {"r²SCAN": 6.79, "PBEsol": 6.9, "RPBE": 6.67, "optB86b-vdW": 6.72}, "agreement": "r²SCAN, PBEsol, RPBE and optB86b-vdW put it from 6.67 to 6.90 eV, a spread of 3% of r²SCAN's value.", "in r²SCAN": {"form": "The guest is on a site of B, 0.02 Å from its centre. Empty or shared site: B (1.8 Å from the guest). An atom of B (2.1 Å from the guest) lies off the sites, 1.55 Å from an atom of B. An atom of B (2.1 Å from the guest) lies off the sites, 1.55 Å from an atom of B.", "guest's nearest atoms' distances, Å": {"B": [2.01, 2.01, 2.08, 2.08]}, "guest's moment, μB": 0.0, "relaxation volume, Å³": 23.6, "atoms around the guest (x y z from it, Å)": "B -1.73 1.04 0.00; B 1.73 1.04 0.00; B 0.00 -1.93 0.78; B 0.00 -1.93 -0.78; Nb 0.00 1.91 1.79; Nb 0.00 1.91 -1.79; Nb -1.66 -0.90 1.87; Nb 1.66 -0.90 1.87; Nb 1.66 -0.90 -1.87; Nb -1.66 -0.90 -1.87; B 1.44 -2.64 0.00; B -1.44 -2.64 0.00; B -3.12 0.03 0.00; B 3.12 0.03 0.00; B -1.57 2.74 0.00; B 1.57 2.74 0.00; B 0.00 0.03 3.35; B 0.00 0.03 -3.35", "strain energy of the fixed cell, eV": 0.29}}}, "notes_on_the_results": {"doubts": ["In r²SCAN this ideal crystal would gain by forming vacancies at any chemical potentials, so a real one probably differs from it, and nothing is given for an equilibrium."]}, "run_times": ["r²SCAN relaxation of the perfect supercell, in our DFT code (192 atoms): 84 s on 16 vCPUs (AMD EPYC).", "r²SCAN single points at the full cutoff, on the fine mesh with a search for lower electronic states, and on the coarse mesh, in our DFT code (192 atoms): 821 s on 16 vCPUs (AMD EPYC).", "single points in PBEsol, RPBE, optB86b-vdW, in our DFT code (192 atoms): 158 s on 8 vCPUs (AMD EPYC).", "relaxations of a reference crystal or molecule in each functional, in our DFT code, 8 runs (1 to 36 atoms): 5 to 49 s each on 8 vCPUs (AMD EPYC, Intel Xeon).", "a search for single sites' forms with the learned potential PET-OMat-S 1.0, which only proposes structures, 2 runs (192 atoms): 101 to 145 s each on 4 vCPUs (AMD EPYC).", "r²SCAN relaxations of one site, in our DFT code, 2 runs (192 atoms): 123 to 162 s each on 8 vCPUs (AMD EPYC 9755).", "r²SCAN single points at the full cutoff, on the fine mesh with a search for lower electronic states, and on the coarse mesh, in our DFT code, 7 runs (192 to 193 atoms): 33 to 44 s each on one H100.", "single points in PBEsol, RPBE, optB86b-vdW, in our DFT code, 3 runs (192 to 193 atoms): 11 to 31 s each on one H100.", "a search for forms and paths with the learned potential PET-OMat-S 1.0, which only proposes structures (193 atoms): 3,259 s on 8 vCPUs (AMD EPYC).", "a stretch of the search for the lowest path, which is many r²SCAN relaxations and elastic bands, in our DFT code, 2 runs (193 atoms): 775 to 1,239 s each on one H100.", "a search for forms and paths with the learned potential PET-MAD-S 1.6, which only proposes structures (193 atoms): 8,186 s on 8 vCPUs (AMD EPYC)."]}